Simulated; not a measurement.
{"formula": "Ta5Ga4", "space_group": "P6_3/mcm", "property": "orbital make-up of the electronic states", "method": {"name": "r²SCAN, with Löwdin's projections of the states", "program": "our DFT code", "known_error": "In our tests on 61 crystals, our DFT code and VASP agreed within 0.05 eV on a centre and 1 point on a share nine times in ten, but another choice of orbitals often changes a share by 10 to 60% of itself, and typically moves a centre by 0.1 eV, or by 0.3 for an early metal's d and 0.7 for a metal's p."}, "notes": ["Our DFT code projects the states on free atoms' orbitals, made orthogonal by Löwdin's method, and our own script averages over energy, so counts and shares are approximate.", "A shell's centre is the mean energy of the middle 80% of its filled states, over all its element's atoms, and its marks are the means around their 10% and 90% points. Its count includes its share of the bonds, so a formally empty shell has one too.", "Energies are from the Fermi level, and states are counted down to −17 eV. A shell may have gaps between its marks, so its centre is a mean and needn't be a level. Weight in a distant band can pull a mark far out, and the centre too.", "Densities of states are of both spins, and are converged to about 5%, except beside narrow peaks and in dips. Those at the Fermi level are averaged over about 0.1 eV, so beside a steep edge they take in its tail.", "The rest of the states lies in shells that aren't named, such as most elements' outer s, or in no orbital, as between the atoms. Most metals' empty p shells aren't projected on, so their neighbours' counts and shares take in part of that weight.", "These states are calculated without spin–orbit coupling, which would split Ta 5d."], "structure": {"cell": {"a": 7.916, "c": 5.412}, "sites": [["Ta", "4d", "1/3", "2/3", 0], ["Ta", "6g", 0.2797, 0, 0.25], ["Ga", "2b", 0, 0, 0], ["Ga", "6g", 0.614, 0, 0.25]], "relaxed_in": "r²SCAN", "starting_structure": "a guess, made by putting other elements into another crystal's structure, and relaxing or resizing it with learned potentials"}, "values": {"filled_shells": {"Ta 5d": {"electrons_per_atom": 4.1, "centre_eV": -2.36, "lower_mark_eV": -5.9, "upper_mark_eV": -0.7}, "Ga 4s": {"electrons_per_atom": 1.0, "centre_eV": -7.28, "lower_mark_eV": -9.6, "upper_mark_eV": -3.7}, "Ga 4p": {"electrons_per_atom": 2.3, "centre_eV": -3.32, "lower_mark_eV": -7.4, "upper_mark_eV": -1.0}}, "states_at_the_fermi_level_per_eV_per_atom": 0.28, "mean_states_per_eV_per_atom_in_ranges_from_the_fermi_level": {"−1.5 to 0 eV": 0.61, "−0.3 to 0 eV": 0.33, "0 to 0.3 eV": 0.26, "0 to 1.5 eV": 0.44}, "shares_at_the_fermi_level_percent": {"Ta 5d": 79, "Ga 4p": 15, "Ga 4s": 2, "the rest": 4}, "states_at_the_fermi_level_per_eV_per_atom_of_its_element": {"Ta 5d": 0.4, "Ga 4s": 0.011, "Ga 4p": 0.095}}, "ground_state": {"method": "r²SCAN", "program": "our DFT code", "energy_above_hull_meV_per_atom": 34, "magnetic_order": "none"}, "notes_on_the_results": {"notes": ["Within 1.5 eV of the Fermi level the density of states, per eV and atom and averaged over about 0.1 eV, is highest (1.00) at the lower end of that range. Within 1.5 eV of the Fermi level it is lowest (0.25) at +0.10 eV."]}, "run_times": {"this_property": ["Our DFT code, r²SCAN single point with density of states (18 atoms, 175 k-points, 1,200-point k-mesh for the density of states): 33 s on 16 vCPUs (AMD EPYC)."]}}